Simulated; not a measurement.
{"series": "C at the Σ7 (321)[-111] symmetric tilt boundary of bcc metals", "what_changes": "the host", "about": "These values are gathered from the members' own records, and the series may have further members that aren't given here. A pair of members is compared in the methods that have both. The methods disagree on it if two put it in opposite orders, each by more than any stated margin, and it's otherwise too close to tell if one is within that margin. Signs are counted likewise. A percentage is null where the mean size is within the margin. Agreement between methods doesn't show that they're right.", "quantities": [{"quantity": "segregation energy, in eV: the guest's lowest form at the boundary less its lowest in the bulk, so negative where it's bound", "methods_and_checks": ["r²SCAN relaxations, from a learned potential's search, with the other methods as single points on those structures, scaled to their own lattices. They're at 0 K, with one guest in a small periodic cell. In our tests on 14 cases in metals, twice the area moved the lowest segregation energy by 0.04 eV on average (6% of the mean size, and at most 0.20 eV), and the change in the work of separation by 0.05 eV on average (5% of the mean size, and at most 0.39 eV). Harder searches on other potentials found a form over 0.05 eV lower, in the bulk or at the boundary, in none of 40 random cases, and on the faces in 1 of 40. This sort missed its lab check, of segregation energies in metals. Differences between guests' enthalpies in one metal were off by 0.43 eV, or 139% of their measured size. The median of three of our higher-energy boundaries stood for a polycrystal. Ours is the lowest site's energy at 0 K, while a measurement is made hot, and averages over many sites."], "members": [{"member": "Mo", "r²SCAN": -1.85, "PBEsol": -1.84, "RPBE": -1.62}, {"member": "W", "r²SCAN": -2.29, "PBEsol": -2.25, "RPBE": -2.02}], "agreement": {"margin": 0.05, "all methods": {"on_each_member's_sign": {"agree": 2, "disagree": 0}, "on_each_pair's_order": {"agree": 1, "disagree": 0}}, "PBEsol against r²SCAN": {"on_each_member's_sign": {"agree": 2, "disagree": 0}, "on_each_pair's_order": {"agree": 1, "disagree": 0}, "mean_difference": 0.025, "mean_absolute_difference_as_percent_of_the_mean_size": 1.2, "mean_absolute_difference_in_changes_between_members_as_percent_of_their_mean_size": 6.8}, "RPBE against r²SCAN": {"on_each_member's_sign": {"agree": 2, "disagree": 0}, "on_each_pair's_order": {"agree": 1, "disagree": 0}, "mean_difference": 0.25, "mean_absolute_difference_as_percent_of_the_mean_size": 12.1, "mean_absolute_difference_in_changes_between_members_as_percent_of_their_mean_size": 9.1}}}, {"quantity": "change in the ideal work of separation, in eV for each guest, when the boundary is parted into two free faces, with the guest in its lowest form on or just under either face", "methods_and_checks": ["r²SCAN relaxations, from a learned potential's search, with the other methods as single points on those structures, scaled to their own lattices. They're at 0 K, with one guest in a small periodic cell. In our tests on 14 cases in metals, twice the area moved the lowest segregation energy by 0.04 eV on average (6% of the mean size, and at most 0.20 eV), and the change in the work of separation by 0.05 eV on average (5% of the mean size, and at most 0.39 eV). Harder searches on other potentials found a form over 0.05 eV lower, in the bulk or at the boundary, in none of 40 random cases, and on the faces in 1 of 40. This sort passed its lab check, of the sign of a guest's effect on cohesion in metals. Most of those measurements are loose, and the size of the change is unchecked."], "members": [{"member": "Mo", "r²SCAN": 0.25, "PBEsol": 0.37, "RPBE": 0.17}, {"member": "W", "r²SCAN": 0.12, "PBEsol": 0.2, "RPBE": 0.04}], "agreement": {"margin": 0.05, "all methods": {"on_each_member's_sign": {"agree": 1, "disagree": 0, "too_close_to_tell": 1}, "on_each_pair's_order": {"agree": 1, "disagree": 0}}, "PBEsol against r²SCAN": {"on_each_member's_sign": {"agree": 2, "disagree": 0}, "on_each_pair's_order": {"agree": 1, "disagree": 0}, "mean_difference": 0.1, "mean_absolute_difference_as_percent_of_the_mean_size": 54.1, "mean_absolute_difference_in_changes_between_members_as_percent_of_their_mean_size": 30.8}, "RPBE against r²SCAN": {"on_each_member's_sign": {"agree": 1, "disagree": 0, "too_close_to_tell": 1}, "on_each_pair's_order": {"agree": 1, "disagree": 0}, "mean_difference": -0.08, "mean_absolute_difference_as_percent_of_the_mean_size": 43.2, "mean_absolute_difference_in_changes_between_members_as_percent_of_their_mean_size": 0.0}}}]}